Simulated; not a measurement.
{"formula": "Tl2Ga2Te3", "space_group": "C2/m", "property": "plasma frequency and Fermi velocity", "method": {"name": "r²SCAN+rVV10", "program": "The DFT code and BoltzTraP2 26.3.1", "known_error": "In our tests on 28 metals, its plasma frequencies missed the measured ones by 13% in the median and were mostly too high, most of all in the magnets Fe and FeSn, at 1.7 and 2.6 times the measured."}, "caution": "Some of these results are doubtful; see the notes after them.", "values": {"plasma_frequency_eV": null, "rms_fermi_velocity_1e5_m_per_s": null, "resistivity_times_mean_free_path_1e-16_ohm_m2": null}, "structure": {"cell": {"a": 7.645, "b": 13.028, "c": 9.454, "beta": 104.92}, "sites": [["Tl", "2a", 0, 0, 0], ["Tl", "2d", 0, 0.5, 0.5], ["Tl", "4g", 0, 0.3429, 0], ["Ga", "8j", 0.0431, 0.1698, 0.6329], ["Te", "4i", 0.2283, 0, 0.7346], ["Te", "8j", 0.2399, 0.1737, 0.2471]], "relaxed_in": "r²SCAN+rVV10", "starting_structure": "a guess, made by putting other elements into another crystal's structure, and relaxing or resizing it with learned potentials"}, "ground_state": {"method": "r²SCAN+rVV10", "program": "dft", "energy_above_hull_meV_per_atom": 15, "magnetic_order": "none"}, "notes_on_the_results": {"notes": ["BoltzTraP2 interpolated the bands from 2570 irreducible k-points. The sums over the Fermi surface are at 300 K, without spin–orbit coupling. The plasma frequency is Drude's, unscreened. All electrons are taken to have one mean free path λ, which isn't calculated. Correlations that make electrons heavier are left out. The figures below failed a check, so they are only a guide, and aren't given as values.", "The plasma frequency is 0.58 eV at 4° from c, 0.33 at 4° from the normal to the bc plane and 0.28 along b, with a root mean square of 0.42. The root-mean-square velocity is 3.79 × 10⁵ m/s. On their own k-mesh, these sums have 0.015 states per eV and atom at the Fermi level.", "The resistivity times λ is 630 × 10⁻¹⁶ Ω m² at 9° from c, 1700 at 9° from the normal to the bc plane and 2400 along b, with a harmonic mean of 1200. A product of over 999 isn't given as a value, since it is only rough, and the k-mesh's noise can make it far too low.", "With under 0.02 states per eV and atom at the Fermi level the sums are unsure, since the k-meshes may miss or misjudge such small pockets of carriers.", "The remaining notes are on the crystal's structure and ground state.", "The ground state's bands, in r²SCAN+rVV10, touch or overlap only slightly, and that functional can close a real gap."]}, "run_times": {"this_property": ["r²SCAN+rVV10 single point with band energies, 10 runs (14 atoms, 100 k-points): from 11 s (bands at 55 k-points) to 7.3 min (bands at 1,285 k-points) on 16 vCPUs, summing to 15 min.", "BoltzTraP2, band interpolation and Boltzmann transport, 5 runs (14 atoms, 3 bands): from 2 s (144 irreducible k-points) to 27 s (2,570 irreducible k-points) on 4 vCPUs (AMD EPYC), summing to 40 s.", "Together these used 4.1 vCPU-hours."]}}